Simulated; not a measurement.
{"property": "segregation of a dopant, solute or vacancy to a planar fault", "host": "GaAs", "host_structure": "zinc-blende", "fault": "extrinsic stacking fault on (1 1 1)", "guest": "Te on a site of As, at a charge of +1", "series": ["Guests on sites of As at the extrinsic stacking fault on (1 1 1) in zinc-blende GaAs"], "definition": "A segregation energy is that of the cell with the guest at a site, less that with it at the reference, 11.1 Å from the fault's middle. A negative one means that the fault binds the guest. The cell has a uniform background of opposite charge, and no free carriers. The record is for this charge alone, which needn't be the stable one. The fault is polar: in r²SCAN an electron's potential energy steps by +0.003 eV across it, as the height rises towards the cation face. So a positive guest lies 0.003 eV higher anywhere below the fault, until free carriers screen the step. Its energies are shifted to count from the crystal on the other side, with the repeated cell's own field taken out. Every method takes r²SCAN's step, so they agree more than they otherwise would. ", "method": "r²SCAN in VASP 6.6.1, with plane waves and PAW, in a fixed periodic cell of 168 sites, in which the faults lie 23 Å apart and the guest 13.9 Å from its images. The learned potential PET-MAD, which knows no charge, relaxed 24 starts, with the guest or its neighbours pushed off each site. r²SCAN relaxed every atom, from each ideal site, shaken and without symmetry. It took the PAW files As, Ga and Te_GW, and our own optimiser moved the atoms. Any Bader charges are critic2's, on VASP's grid, and any moments are within the PAW spheres. The plane waves had a cutoff of 350 eV, with Gaussian smearing of 0.01 eV, and energies are taken to zero width. The k-mesh was 2×2×1, shifted off Γ. Each final structure was run with and without spin, unless it had closed shells and a gap of over 0.4 eV, and the lower state kept. HSE06 and PBEsol repeated the main sites as single points on r²SCAN's structures, at 350 and 350 eV. The structures were scaled by 1.002 for PBEsol, which brings the pure host to that functional's own volume. HSE06 began from r²SCAN's spin, at the one k-point (¼, ¼, ¼) and with a coarser grid for the orbitals, and its energies add r²SCAN's change from those to its own mesh and grid. There is no spin–orbit coupling, and no vibration or temperature. Neighbours are listed out to 3.00 Å, or to 1.22 times the nearest one's distance if that is more. The clean fault's and the perfect crystal's values are from smaller cells, with their own meshes and cutoffs. VASP's warning BRMIX is harmless where it comes from starting a charged cell with neutral atoms' densities.", "known_errors": "No segregation energy has been checked against a measurement. Wider or longer cells moved ten guests' energies by 0.003 eV (3%) on average, and at most by 0.019. A search with about three times the starts, and harder shakes, changed one of 32 cases drawn at random by over 0.01 eV: an interstitial H, by 0.08. None of those guests had a lone pair. Any checks and tests that are quoted were made in another program, our DFT code, on like cells. On 33 cases in semiconductors, the two programs' segregation energies differed on average by 0.005 eV (2%) in r²SCAN and 0.004 (2%) in HSE06, and at most by 0.04 of 1.5 eV.", "segregation_energy_on_the_site_nearest_the_fault's_middle_eV": {"r2SCAN": -0.015, "HSE06": -0.014, "PBEsol": -0.017}, "agreement": "The methods agree on the sign. They span 0.003, or 20% of their mean size.", "lowest_site_near_the_fault": {"height_ang": -2.05, "segregation_energy_eV": {"r2SCAN": -0.035, "HSE06": -0.03, "PBEsol": -0.033}}, "sites": [{"height_ang": 1.23, "segregation_energy_eV": {"r2SCAN": -0.015, "HSE06": -0.014, "PBEsol": -0.017}, "r2SCAN": {"without_the_guest": {"stacking": "cubic", "neighbours_ang": "4 Ga at 2.457"}, "neighbours_ang": "4 Ga at 2.685", "move_off_the_site_ang": 0.01, "bader_charge_e": -0.5, "gap_on_a_mesh_that_misses_the_band_edges_eV": 1.75}}, {"height_ang": -2.05, "segregation_energy_eV": {"r2SCAN": -0.035, "HSE06": -0.03, "PBEsol": -0.033}, "r2SCAN": {"without_the_guest": {"stacking": "hexagonal", "neighbours_ang": "3 Ga at 2.457, 1 Ga at 2.469"}, "neighbours_ang": "3 Ga at 2.686, 1 Ga at 2.700", "move_off_the_site_ang": 0.0, "bader_charge_e": -0.5, "gap_on_a_mesh_that_misses_the_band_edges_eV": 1.73}}, {"height_ang": 4.52, "segregation_energy_eV": {"r2SCAN": -0.035}, "r2SCAN": {"without_the_guest": {"stacking": "hexagonal", "neighbours_ang": "3 Ga at 2.457, 1 Ga at 2.470"}, "neighbours_ang": "3 Ga at 2.686, 1 Ga at 2.700", "move_off_the_site_ang": 0.0, "bader_charge_e": -0.5, "gap_on_a_mesh_that_misses_the_band_edges_eV": 1.71}}, {"height_ang": -5.34, "segregation_energy_eV": {"r2SCAN": -0.012}, "r2SCAN": {"without_the_guest": {"stacking": "cubic", "neighbours_ang": "4 Ga at 2.458"}, "neighbours_ang": "4 Ga at 2.686", "move_off_the_site_ang": 0.0, "bader_charge_e": -0.5, "gap_on_a_mesh_that_misses_the_band_edges_eV": 1.7}}, {"height_ang": -8.62, "segregation_energy_eV": {"r2SCAN": 0.003}, "r2SCAN": {"without_the_guest": {"stacking": "cubic", "neighbours_ang": "4 Ga at 2.456"}, "neighbours_ang": "4 Ga at 2.685", "move_off_the_site_ang": 0.0, "bader_charge_e": -0.5, "gap_on_a_mesh_that_misses_the_band_edges_eV": 1.68}}, {"height_ang": 11.07, "role": "the reference", "stands_at_eV": 0.0, "r2SCAN": {"without_the_guest": {"stacking": "cubic", "neighbours_ang": "4 Ga at 2.456"}, "neighbours_ang": "4 Ga at 2.684", "move_off_the_site_ang": 0.0, "bader_charge_e": -0.5, "gap_on_a_mesh_that_misses_the_band_edges_eV": 1.68}}], "clean_fault_r2SCAN": {"energy_mJ_per_m2": 49.5, "expansion_along_the_normal_ang": 0.04, "volume_for_each_site_ang3": 22.85}, "perfect_crystal_r2SCAN": {"space_group": "F-43m (216)", "unstrained_cell_to_which_the_indices_refer": {"a_ang": 5.672, "b_ang": 5.672, "c_ang": 5.672, "alpha": 90.0, "beta": 90.0, "gamma": 90.0}, "bulk_modulus_at_fixed_shape_and_sites_GPa": 74, "unstrained_gap_on_its_own_denser_mesh_eV": 0.98}, "structures_r2SCAN": {"about": "The atoms are those nearest the guest, in Å from it, with z along the fault's normal.", "cell_ang": [[12.032, -6.947, 0.0], [0.0, 13.893, 0.0], [0.0, 0.0, 22.962]], "at_a_height_of_1.23_ang": ["Te 0.000 0.000 0.000", "Ga 0.001 -0.001 -2.683", "Ga -2.188 1.263 0.910", "Ga 2.189 1.263 0.907", "Ga 0.002 -2.527 0.909", "As -2.035 -1.176 -3.297", "As -4.049 -0.011 0.001", "As -2.015 3.512 0.000", "As 0.001 2.351 -3.298", "As -2.032 -3.503 0.001", "As 2.018 3.512 0.000", "As 2.038 -1.177 -3.298", "As 2.036 -3.503 0.000", "As 4.053 -0.011 0.000", "As 2.026 1.168 3.341", "As -2.022 1.168 3.344", "As 0.001 -2.338 3.343", "Ga 0.003 -0.001 4.116"], "at_the_reference": ["Te 0.000 0.000 0.000", "Ga 2.189 -1.263 0.901", "Ga -2.189 -1.264 0.901", "Ga 0.000 2.528 0.902", "Ga 0.001 0.000 -2.687", "As 4.050 0.009 -0.006", "As 2.017 -3.512 -0.006", "As -2.033 3.503 -0.006", "As 2.033 3.503 -0.006", "As -2.017 -3.513 -0.006", "As -4.051 0.009 -0.006", "As 2.035 1.175 -3.305", "As 0.000 -2.351 -3.305", "As -2.036 1.175 -3.305", "As -2.018 -1.166 3.323", "As 0.000 2.329 3.323", "As 2.017 -1.166 3.323"]}, "run_times": ["r²SCAN relaxation of the perfect crystal, in VASP (2 atoms): 119 s on 16 vCPUs (AMD EPYC).", "r²SCAN relaxation of a fault, with single points of it and of the perfect crystal, in VASP, 2 runs (14 to 32 atoms): 444 to 1,032 s each on 32 vCPUs (AMD EPYC).", "a search of a guest's sites and forms on the learned potential PET-MAD (168 atoms): 77 s on 16 vCPUs (AMD EPYC).", "r²SCAN runs of the wide cell without a guest, in VASP, 2 runs (168 atoms): 445 to 2,397 s each on 32 vCPUs (AMD EPYC).", "r²SCAN relaxation and single point of a guest at one site, in VASP, 6 runs (168 atoms): 1,200 to 1,814 s each on 32 vCPUs (AMD EPYC, Intel Xeon).", "HSE06 single points on r²SCAN's structures, in VASP, 3 runs (168 atoms): 1,702 to 2,186 s each on 32 vCPUs (AMD EPYC).", "PBEsol search for the perfect crystal's volume, in VASP (2 atoms): 22 s on 16 vCPUs (Intel Xeon).", "PBEsol single points on r²SCAN's structures, in VASP, 3 runs (168 atoms): 172 to 232 s each on 32 vCPUs (AMD EPYC)."]}